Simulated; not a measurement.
{"material": "Fm-3m Au(100) on I4/m Ba₂CaWO₆(001)", "family": "metals on semiconductors and insulators", "design": {"substrate": "Ba2CaWO6", "film": "Au", "fit": 1}, "method": "One abrupt interface between two stoichiometric slabs in vacuum, at 0 K, with the film strained to the substrate. Indices are on the axes of each space group's standard setting. Each crystal was relaxed beforehand in r²SCAN+rVV10 in VASP. The learned potential PET-MAD ranked its faces and endings, and with D3 chose the arrangement, and but for magnetic metals and some other magnets set the film's thinning and inner displacements and each slab's far face, which DFT holds as they are. r²SCAN+rVV10 in our DFT code (PAW, 480 eV, dipole correction) relaxed up to 6 Å on each side of the interface, and the same atoms of each slab alone, for up to three pairs of endings. The values are those of the pair with the highest work of separation less the cost of its two cuts, which is the potential's less what the bare slabs gain in DFT. Band edges are those of the unstrained bulk crystals in HSE06, plus any spin–orbit shift from r²SCAN in VASP, lined up by the atoms' potentials in each slab's middle, and followed to the interface along any field there.", "check_against_measurements": {"summary": "The barriers were compared with published measurements on 249 pairs, whatever face was measured and with a pair's two barriers related by its measured gap, and were 0.45 eV off for electrons and 0.53 for holes (root mean square), with the largest misses on wide gaps. Their differences between two substrates under one metal beat predicting none, though for electrons only narrowly without the gaps of over 5 eV, but those between two metals on one substrate didn't: they were 0.44 eV off against 0.38, though 70% of those measured at 0.2 eV or more had the right sign. The works were compared with those of 62 pairs, mostly from liquid drops on ceramics or glass and then raised by 28% (the median by which the solid metals' calculated surface energies exceed their liquids' measured surface tensions), and were 0.76 J/m² too high on average, most of all on nitrides, SiC and diamond, and their differences were worse than predicting none (1.04 against 0.54 J/m²). The dipole is unchecked. Where two metals' barriers were calculated to differ by 0.65 eV or more, the measured difference was typically a third of that, so a ranking of metals is the calculation's, and may not hold in real contacts. The 25 electron barriers that were calculated at 0.6 eV or less, with 1.5 eV or more for holes, were 0.5 eV too low on average. About a fifth of the library was added after this comparison: most of its magnets, ordered alloys and semimetals, every crystal of over 24 atoms, and those with Pr, Nd or a noble gas. Eleven electron barriers with those metals, seven of them Cr's, were then 0.77 eV off, or 0.43 without Cr on BN, which was 2.2 eV too low. Three more were stopped unfinished.", "properties": {"electron barrier": {"bar": "missed, with an error in a change of substrate of 0.63 eV, against a bar of 0.40 and 1.31 for predicting no change", "least_change_taken_as_resolved": "0.65 eV"}, "hole barrier": {"bar": "missed, with an error in a change of substrate of 0.80 eV, against a bar of 0.40 and 1.71 for predicting no change", "least_change_taken_as_resolved": "0.8 eV"}}, "failed": {"a barrier's change between two metals on one substrate": "an error of 0.44 eV, against a bar of 0.40 and 0.38 for predicting no change", "work of separation": "an error in a change of 1.04 J/m², against a bar of 0.45 and 0.54 for predicting no change"}}, "warnings": ["Nothing tests how far the two crystals would react in time, or whether this interface could be grown. Other faces, endings or oxygen contents can give very different values."], "caution": "Some of these results are doubtful; see the notes after them.", "substrate": {"formula": "Ba2CaWO6", "space_group": "I4/m", "lattice_lengths_A": [5.925, 5.925, 8.382], "face": "(001)", "cells_in_the_ending": 1, "outer_planes_before_relaxing": "Ba₂O, O at 0.3 Å, CaWO₄ at 2.3 Å", "on_the_relaxed_bare_face": "each element's outermost atom lies at a depth of 0.0 Å for O, 0.3 Å for Ba, 2.2 Å for Ca and 2.3 Å for W", "hse06_gap_eV": 4.25, "r2scan_rvv10_gap_without_spin_orbit_coupling_eV": 3.27, "spin_orbit_coupling_included": true, "bare_ionisation_energy_eV": 5.27, "bare_electron_affinity_eV": 1.02}, "film": {"formula": "Au", "space_group": "Fm-3m", "lattice_lengths_A": [4.112, 4.112, 4.112], "face": "(100)", "cells_in_the_ending": 1, "outer_planes_before_relaxing": "Au, Au at 2.1 Å", "note": "The lattice lengths are the unstrained crystal's, and the bare levels the strained film's.", "bare_work_function_eV": 5.09}, "fit": "4 cells of Au(100) on 1 of Ba₂CaWO₆(001), with [01-1] along [100], in 35.1 Å² and 74 atoms; the film is strained by +1.9% and +1.9% in the plane and −3.5% along its normal", "values": {"electron_barrier_eV": 1.52, "hole_barrier_eV": 2.73, "work_of_separation_J_per_m2": 0.98, "shortest_distance_across_A": 2.19, "interface_dipole_eV": 2.54}, "standard_errors": {}, "definitions": {"electron_barrier_eV": "The substrate's conduction edge less the Fermi level.", "hole_barrier_eV": "The Fermi level less the substrate's valence edge.", "work_of_separation_J_per_m2": "The energy to part the interface into two relaxed slabs, with the film still strained.", "shortest_distance_across_A": "The shortest distance between an atom of the substrate and one of the film.", "interface_dipole_eV": "How far joining raises the film's levels against the substrate's, from where a common vacuum level puts them."}, "search": ["the learned potential PET-MAD, with D3's dispersion, relaxed 32 placings of 2 pairs of endings, and has a work of separation of 1.00 J/m² for this one", "Ba₂CaWO₆ ends, before relaxing and in one cell of its face, in Ba₂O, O at 0.3 Å, CaWO₄ at 2.3 Å"], "other_endings": ["in the same DFT with Ba₂CaWO₆ ending in CaWO₄, Ba₂O at 2.0 Å, O at 2.3 Å, which ranks 0.15 J/m² behind: electron barrier 1.48 eV, hole barrier 2.77 eV, dipole +1.52 eV and work of separation 0.82 J/m², with a bare ionisation energy of 6.34 eV for Ba₂CaWO₆ and Au–O nearest across (its joined cell's furthest atom, of W, moved 0.24 Å)"], "bonding": "shortest distance across 2.19 Å (Au–O, the film's atom first); contacts within 1.17 times their covalent radii and 0.7 Å of both atoms' shortest: Au–O 2.8 per nm² at 2.19 Å, Au–Ba 5.7 per nm² at 3.12 Å", "structure": {"cell_A": [[5.925, 0.0, 0.0], [0.0, 5.925, 0.0], [0.0, 0.0, 44.8]], "symbols": "Ca W O O O O O Ba Ba O Ca W O O O O O Ba Ba O Ca W O O O O O Ba Ba O Ca W O O O O O Ba Ba O Ca W O O O O O Ba Ba O Au Au Au Au Au Au Au Au Au Au Au Au Au Au Au Au Au Au Au Au Au Au Au Au", "substrate_atoms": 50, "positions_from_the_learned_potential_A": [[2.96, 2.96, 6.55], [0.0, 5.92, 6.94], [1.34, 1.31, 6.72], [4.59, 4.62, 6.74], [4.62, 1.34, 6.73], [1.31, 4.58, 6.74], [0.01, 0.01, 8.75], [2.97, 5.92, 8.72], [0.0, 2.96, 8.72], [2.96, 2.95, 8.91], [5.92, 5.92, 10.95], [2.96, 2.96, 10.84], [4.37, 4.27, 10.86], [1.56, 1.65, 10.87], [1.65, 4.37, 10.86], [4.27, 1.55, 10.87], [2.96, 2.96, 12.79], [0.0, 2.96, 12.96], [2.96, 0.0, 12.96], [0.0, 0.0, 13.14], [2.96, 2.96, 15.06], [0.0, 0.0, 15.06], [1.4, 1.32, 15.06], [4.53, 4.61, 15.06], [4.61, 1.4, 15.06], [1.32, 4.53, 15.06], [0.0, 0.0, 16.98], [2.96, 0.0, 17.16], [0.0, 2.96, 17.16], [2.96, 2.96, 17.33], [0.0, 0.0, 19.25], [2.96, 2.96, 19.25], [4.36, 4.28, 19.25], [1.57, 1.64, 19.25], [1.64, 4.36, 19.25], [4.28, 1.57, 19.25], [2.97, 2.97, 21.17], [5.92, 2.97, 21.32], [2.96, 0.01, 21.32], [5.88, 5.89, 21.51], [2.96, 2.97, 23.47], [5.92, 0.0, 23.45], [1.39, 1.33, 23.36], [4.53, 4.6, 23.49], [4.59, 1.4, 23.42], [1.32, 4.52, 23.43], [0.05, 0.06, 25.34], [2.94, 0.05, 25.37], [0.03, 2.95, 25.36], [2.83, 2.83, 25.77], [4.3, 4.31, 38.25], [2.81, 5.79, 36.28], [4.29, 4.31, 34.28], [2.81, 5.79, 32.29], [4.27, 4.28, 30.28], [2.81, 5.8, 28.46], [1.33, 4.31, 38.25], [5.77, 5.79, 36.28], [1.33, 4.31, 34.28], [5.77, 5.79, 32.27], [1.37, 4.28, 30.29], [5.78, 5.79, 28.27], [4.3, 1.34, 38.25], [2.81, 2.82, 36.28], [4.29, 1.35, 34.28], [2.82, 2.83, 32.31], [4.27, 1.38, 30.29], [2.87, 2.88, 27.94], [1.33, 1.34, 38.25], [5.77, 2.82, 36.28], [1.33, 1.35, 34.28], [5.78, 2.83, 32.29], [1.36, 1.37, 30.3], [5.8, 2.82, 28.45]], "relaxed_positions_A": [[2.96, 2.96, 6.55], [0.0, 5.92, 6.94], [1.34, 1.31, 6.72], [4.59, 4.62, 6.74], [4.62, 1.34, 6.73], [1.31, 4.58, 6.74], [0.01, 0.01, 8.75], [2.97, 5.92, 8.72], [0.0, 2.96, 8.72], [2.96, 2.95, 8.91], [5.92, 5.92, 10.95], [2.96, 2.96, 10.84], [4.37, 4.27, 10.86], [1.56, 1.65, 10.87], [1.65, 4.37, 10.86], [4.27, 1.55, 10.87], [2.96, 2.96, 12.79], [0.0, 2.96, 12.96], [2.96, 0.0, 12.96], [0.0, 0.0, 13.14], [2.96, 2.96, 15.06], [0.0, 0.0, 15.06], [1.4, 1.32, 15.06], [4.53, 4.61, 15.06], [4.61, 1.4, 15.06], [1.32, 4.53, 15.06], [0.0, 0.0, 16.98], [2.96, 0.0, 17.16], [0.0, 2.96, 17.16], [2.96, 2.96, 17.33], [0.0, 0.0, 19.25], [2.96, 2.96, 19.25], [4.36, 4.28, 19.25], [1.57, 1.64, 19.25], [1.64, 4.36, 19.25], [4.28, 1.57, 19.25], [2.97, 2.97, 21.17], [5.93, 2.97, 21.32], [2.97, 0.0, 21.32], [5.89, 5.9, 21.51], [2.97, 2.97, 23.48], [5.93, 0.0, 23.44], [1.39, 1.34, 23.36], [4.53, 4.6, 23.47], [4.6, 1.4, 23.42], [1.34, 4.54, 23.42], [0.04, 0.04, 25.33], [2.96, 0.05, 25.37], [0.05, 2.96, 25.37], [2.83, 2.83, 25.78], [4.29, 4.29, 38.29], [2.8, 5.77, 36.32], [4.28, 4.29, 34.32], [2.8, 5.77, 32.34], [4.25, 4.26, 30.33], [2.8, 5.78, 28.48], [1.32, 4.29, 38.29], [5.76, 5.77, 36.32], [1.32, 4.29, 34.32], [5.76, 5.77, 32.29], [1.35, 4.26, 30.34], [5.77, 5.77, 28.37], [4.29, 1.33, 38.29], [2.8, 2.81, 36.32], [4.28, 1.33, 34.32], [2.8, 2.81, 32.34], [4.25, 1.36, 30.34], [2.86, 2.86, 27.97], [1.32, 1.33, 38.29], [5.76, 2.81, 36.32], [1.32, 1.33, 34.32], [5.76, 2.81, 32.34], [1.35, 1.36, 30.34], [5.77, 2.8, 28.48]], "largest_force_eV_per_A": 0.061}, "notes_on_the_results": {"known_limit": "Against measurements of liquid metals on crystals with a gap, this method's works of separation did worse than predicting no change. They are those of ideal, clean faces, and can be many times the measured ones, above all on diamond, SiC and nitrides. Our DFT code often warns that a k-mesh, which is shifted off Γ, lacks the crystal's symmetry. For 107 bulk crystals with that warning, the HSE06 gaps were within 0.1 eV of VASP's. Its effect on the slabs is untested. "}, "run_times": ["structure search with the learned potential PET-MAD and D3 (74 atoms): 136 s on 16 vCPUs (Intel Xeon).", "r²SCAN+rVV10 potentials and edges of a bulk crystal in our DFT code (10 atoms): 16 s on 16 vCPUs (Intel Xeon).", "HSE06 band edges of a bulk crystal in our DFT code (10 atoms): 11 s on 16 vCPUs (AMD EPYC).", "r²SCAN+rVV10 relaxation of a slab in our DFT code, 5 runs (24 to 74 atoms): 55 to 615 s each on 16 vCPUs (AMD EPYC, Intel Xeon).", "r²SCAN+rVV10 single point of a slab in our DFT code, 5 runs (24 to 74 atoms): 38 to 255 s each on 16 vCPUs (AMD EPYC)."]}